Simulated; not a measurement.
{"title": "The binding of Si–O pairs in CuAl₂", "host": {"structure": "the θ phase", "space_group": "I4/mcm (140)", "sites_in_the_supercell": 96, "its_shortest_side_Å": 12.0}, "method": "Plane-wave PAW DFT in VASP 6.6.1, at 0 K and with no zero-point energy, in one periodic supercell of the ideal crystal. The learned potential PET-MAD proposed starts, and r²SCAN relaxed them. PBEsol and RPBE are single points on those structures, scaled to each one's own volume, and might themselves prefer others. All three share r²SCAN's corrections for a denser k-mesh and for elastic images. Relaxations were at a fixed lattice, at 420 eV on a 2×2×2 shifted mesh. The pairs' began shaken, and any symmetry that they nearly ended with was then made exact. The guests' values are from final single points at 500 eV, on a 4×4×4 shifted mesh, with Gaussian smearing of 0.2 eV extrapolated to none. The denser mesh is 6×6×6 shifted, with r²SCAN's density held, so VASP warns of its stress and forces, which aren't used. The ratios of the host's axes are r²SCAN's in our DFT code, another code. The potential relaxed 33 placings of the pair, and r²SCAN 3 of those: the nearest few, and the potential's lowest. So a lower form, or a bound one further apart, can have been missed. Sites are compared without the correction for images, in the limit where the host is rich in Al, and another composition can favour another site. No run with a guest had spin.", "definitions": "A binding energy is the total energy of the two lone guests' cells, less that of the pair's cell and the perfect one, so it's positive where they attract. It's corrected for each cell's elastic energy with its periodic images, by point dipoles in an anisotropic continuum, from r²SCAN's stresses and stiffness in all three methods. Each guest is on the site that r²SCAN found lowest for it alone, of those listed as tried, and may shift in a pair. Only the lowest place of each sort is given, and another, such as a second kind of void, can lie within 0.03 eV. The host lacks only the atoms that the guests replace. No further vacancy, antisite or third guest takes part, and nothing precipitates, though any of those may lie far lower. Spins are collinear, with no spin–orbit coupling. A relaxation volume is that by which the free crystal would swell, and a moment is that in the atom's own sphere. A guest's neighbours are the host's atoms up to 0.35 Å beyond its nearest. A lone guest's offset of under 0.1 Å from its site may only be left from a shaken start.", "lab_check": "Pairs in compounds haven't been checked against measurements.", "known_errors": "The cell's size is probably the largest error. Going from 108 to 256 atoms moved r²SCAN's binding energy of the closest pair by 0.004 eV (2%) for Al–Al in Cu and 0.005 (10%) for Cu–Cu in Al, but by 0.08 (48%) for Ti–O in Al, whose greatest fell by 0.06 (60%). So one of under about 0.1 eV may be the cell's, even where the methods agree. Relaxing at the coarser settings can leave 0.02 eV, which is 20% of a weak binding of 0.1 eV. In five cases, denser meshes moved r²SCAN's by up to 0.024 eV (at most 14% of a case's largest), and the other two methods', with the shared correction, by up to 0.04 (at most 42%). In two, a higher cutoff with harder datasets moved them by up to 0.008 eV (5%). Those tests moved a lone guest's relaxation volume by up to 1.3 Å³ (20%). A harder search with the same potential, from another seed, found no lower pair in 6 of 6 cases. All these tests were in Al or Cu, but for one of the self-consistent mesh in Mo. Halving the smearing moves a binding energy by 0.005 eV on average (5% of a weak one), and by up to 0.025. No second code has repeated these values.", "host's_volume_per_atom_Å³": {"r²SCAN": 14.35, "PBEsol": 14.46, "RPBE": 15.27}, "lone_guests_in_r²SCAN": {"Si": {"site": "in place of Cu", "other_sites_tried_eV_above_it": {"in place of Al": 0.03}, "neighbours_Å": "2 Cu at 2.35, 8 Al at 2.64", "off_its_site_Å": 0.0, "Bader_charge": -2.05, "relaxation_volume_Å³": 4.3, "principal_elastic_dipoles_eV": [2.2, 2.2, 4.8]}, "O": {"site": "between the sites", "other_sites_tried_eV_above_it": {"off-centre in a vacancy of Al": 1.06, "between the sites, 2.9 Å from a vacancy of Cu": 0.55}, "neighbours_Å": "4 Al at 1.92", "Bader_charge": -1.82, "relaxation_volume_Å³": 5.4, "principal_elastic_dipoles_eV": [0.9, 5.5, 5.5]}}, "pairs": [{"distance_Å": 3.09, "binding_energy_eV": {"r²SCAN": 0.007, "PBEsol": -0.001, "RPBE": -0.004}, "of_which_the_corrections_eV": {"for_images": 0.008, "to_the_densest_mesh": 0.004}, "r²SCAN": {"shared_neighbours": 2, "host's_largest_move_Å": 0.21, "Si": {"neighbours_Å": "2 Cu at 2.34, 2 Al at 2.57, 4 Al at 2.62", "off_its_site_Å": 0.12, "Bader_charge": -2.06}, "O": {"neighbours_Å": "2 Al at 1.91, 2 Al at 1.93", "Bader_charge": -1.82}}}, {"distance_Å": 3.82, "binding_energy_eV": {"r²SCAN": -0.061, "PBEsol": -0.071, "RPBE": -0.072}, "of_which_the_corrections_eV": {"for_images": 0.003, "to_the_densest_mesh": 0.012}, "r²SCAN": {"shared_neighbours": 1, "host's_largest_move_Å": 0.24, "Si": {"neighbours_Å": "2 Cu at 2.34, 1 Al at 2.59, 1 Al at 2.63, 1 Al at 2.64, 2 Al at 2.65, 2 Al at 2.66, 1 Al at 2.67", "off_its_site_Å": 0.01, "Bader_charge": -2.02}, "O": {"neighbours_Å": "1 Al at 1.91, 3 Al at 1.92", "Bader_charge": -1.83}}}, {"distance_Å": 5.62, "binding_energy_eV": {"r²SCAN": -0.029, "PBEsol": -0.036, "RPBE": -0.041}, "of_which_the_corrections_eV": {"for_images": 0.0, "to_the_densest_mesh": 0.003}, "r²SCAN": {"shared_neighbours": 0, "host's_largest_move_Å": 0.24, "Si": {"neighbours_Å": "1 Cu at 2.34, 1 Cu at 2.35, 4 Al at 2.63, 3 Al at 2.64, 1 Al at 2.65", "off_its_site_Å": 0.02, "Bader_charge": -2.09}, "O": {"neighbours_Å": "4 Al at 1.92", "Bader_charge": -1.82}}}], "greatest_binding_energy_of_these_eV": {"r²SCAN": 0.007, "PBEsol": -0.001, "RPBE": -0.004}, "the_methods'_agreement": {"the_closest_form": "is within 0.02 eV of no binding in r²SCAN, PBEsol and RPBE", "each_method's_lowest_form": "is within 0.02 eV of no binding in r²SCAN, PBEsol and RPBE", "methods_that_prefer_another_form_than_r²SCAN's_by_over_0.02_eV": "none"}, "atoms_near_r²SCAN's_lowest_pair_Å": "Si 0.00 0.00 0.00; O -3.09 0.00 0.00; Al -2.07 1.13 1.15; Al -2.07 -1.13 -1.15; Al -4.21 -1.09 1.13; Al -4.21 1.09 -1.13; Cu -0.14 0.00 -2.33; Cu -0.14 0.00 2.33; Al 2.02 -1.00 1.24; Al 2.02 1.00 -1.24; Al 0.87 -2.15 -1.23; Al 0.87 2.15 1.23; Al -1.02 -2.20 1.26; Al -1.02 2.20 -1.26; Cu -3.12 -3.08 0.01; Cu -3.12 3.08 -0.01; Cu -6.19 0.00 0.00; Al -5.25 2.13 1.23; Al -5.25 -2.13 -1.23", "doubts": ["Some of these results are doubtful; see the notes after them."], "notes_on_the_results": {"doubts": ["For the lone Si, a position in place of Al lies only 0.03 eV higher, so it may be the real one."]}, "run_times": ["a reference's energy against its size, by r²SCAN in VASP, 3 runs (4 to 6 atoms): 88 to 1,612 s each on 32 vCPUs (AMD EPYC).", "a reference's energy against its size, by PBEsol in VASP (6 atoms): 805 s on 32 vCPUs (AMD EPYC).", "a reference's energy against its size, by RPBE in VASP (6 atoms): 822 s on 32 vCPUs (AMD EPYC).", "a relaxation by r²SCAN at the quick settings, in VASP, 14 runs (96 to 97 atoms): 474 to 8,169 s each on 32 vCPUs (AMD EPYC, Intel Xeon).", "the strained host, for its stiffness, by r²SCAN in VASP, 6 runs (6 atoms): 891 to 1,284 s each on 32 vCPUs (AMD EPYC).", "tests of the perfect cell for a distortion and a moment, by r²SCAN in VASP (96 atoms): 3,405 s on 32 vCPUs (Intel Xeon).", "a single point by r²SCAN at the final settings, and on a denser mesh with its density held, in VASP, 10 runs (96 to 97 atoms): 1,790 to 12,758 s each on 32 vCPUs (AMD EPYC, Intel Xeon).", "a search with the learned potential PET-MAD, 9 runs: 39 to 183 s each on 8 vCPUs (AMD EPYC, Intel Xeon).", "a single point by PBEsol at the final settings, in VASP, 6 runs (96 to 97 atoms): 481 to 1,901 s each on 32 vCPUs (AMD EPYC, Intel Xeon).", "a single point by RPBE at the final settings, in VASP, 6 runs (96 to 97 atoms): 646 to 3,106 s each on 32 vCPUs (AMD EPYC, Intel Xeon)."]}